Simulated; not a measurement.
{"formula": "CsCmTe2", "space_group": "R-3m", "property": "a calculation that gave no result", "of": {"calculation": "magnetocrystalline anisotropy", "settings": {"functional": "r2SCAN", "self-consistent": true}}, "method": {"name": "magnetocrystalline anisotropy, for the crystal as relaxed in r²SCAN+rVV10", "program": "dft"}, "notes": ["The remaining notes are on the crystal's structure and ground state.", "Nearly all the compounds of Cm from which the hull is built are copies of like elements' compounds, so a missing competing phase is likelier than usual.", "The gap in r²SCAN+rVV10 is typically 20 to 30% too narrow, by our tests.", "With spin–orbit coupling a gap in r²SCAN+rVV10 is usually too narrow, so it needn't be nearer the real one than the gap without.", "r²SCAN+rVV10 can choose the wrong magnetic order, or give one to a crystal that really has none."], "structure": {"cell": {"a": 4.579, "c": 26.592}, "sites": [["Cs", "3a", 0, 0, 0], ["Cm", "3b", 0, 0, 0.5], ["Te", "6c", 0, 0, 0.2314]], "relaxed_in": "r²SCAN+rVV10", "starting_structure": "a guess, made by putting other elements into another crystal's structure, with its cell estimated from like compounds, by learned potentials and a fit to DFT's volumes"}, "ground_state": {"method": "r²SCAN+rVV10", "program": "dft", "energy_above_hull_meV_per_atom": 0, "magnetic_order": "antiferromagnetic"}, "notes_on_the_results": {"notes": ["The anisotropy is not settled, since second variation fails for a 5f shell, and self-consistent runs alone aren't made for an order of so low a symmetry. The finest k-mesh has 30 points, with 177 empty bands and a smearing of 0.05 eV."]}, "run_times": {"this_calculation": ["r²SCAN single point with force-theorem magnetic anisotropy (8 atoms, 30 k-points, spin-polarised): 98 s on 4 vCPUs (Intel Xeon).", "pymatgen, Ewald sums of magnetic dipoles: 1 s on 4 vCPUs (AMD EPYC).", "Together these used 6.6 vCPU-minutes."]}}